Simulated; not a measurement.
{"formula": "Sc3Ru2Cu", "space_group": "Cmmm", "property": "plasma frequency and Fermi velocity", "method": {"name": "r²SCAN", "program": "The DFT code and BoltzTraP2 26.3.1", "known_error": "In our tests on 28 metals, its plasma frequencies missed the measured ones by 13% in the median and were mostly too high, most of all in the magnets Fe and FeSn, at 1.7 and 2.6 times the measured."}, "notes": ["BoltzTraP2 interpolated the bands from 2268 irreducible k-points. The sums over the Fermi surface are at 300 K, without spin–orbit coupling. The plasma frequency is Drude's, unscreened. All electrons are taken to have one mean free path λ, which isn't calculated. Correlations that make electrons heavier are left out."], "values": {"plasma_frequency_eV": 4.36, "rms_fermi_velocity_1e5_m_per_s": 5.34, "resistivity_times_mean_free_path_1e-16_ohm_m2": 14.6, "lowest_plasma_frequency_eV": 4.03, "highest_plasma_frequency_eV": 4.53, "resistivity_times_mean_free_path_along_best_axis_1e-16_ohm_m2": 13.2, "resistivity_times_mean_free_path_along_worst_axis_1e-16_ohm_m2": 16.6}, "structure": {"cell": {"a": 4.526, "b": 13.454, "c": 3.244}, "sites": [["Sc", "2a", 0, 0, 0], ["Sc", "4i", 0, 0.3285, 0], ["Ru", "4j", 0, 0.1638, 0.5], ["Cu", "2c", 0.5, 0, 0.5]], "relaxed_in": "r²SCAN", "starting_structure": "a guess, made by putting other elements into another crystal's structure, and relaxing or resizing it with learned potentials"}, "ground_state": {"method": "r²SCAN", "program": "dft", "energy_above_hull_meV_per_atom": 3, "magnetic_order": "none"}, "notes_on_the_results": {"notes": ["The plasma frequency is 4.53 eV along c, 4.51 along a and 4.03 along b, with a root mean square of 4.36. On their own k-mesh, these sums have 0.42 states per eV and atom at the Fermi level.", "The resistivity times λ is 13.2 × 10⁻¹⁶ Ω m² along a, 14.4 along c and 16.6 along b, with a harmonic mean of 14.6."]}, "run_times": {"this_property": ["r²SCAN single point with band energies, 4 runs (6 atoms, 432 k-points): from 17 s (bands at 132 k-points) to 35 s (bands at 320 k-points) on 4 vCPUs (Intel Xeon), summing to 1.8 min.", "r²SCAN single point with band energies, 4 runs (6 atoms, 432 k-points): from 12 s (bands at 342 k-points) to 18 s (bands at 1,134 k-points) on 16 vCPUs (Intel Xeon), summing to 58 s.", "BoltzTraP2, band interpolation and Boltzmann transport, 4 runs (6 atoms, 5 bands): from 5 s (132 irreducible k-points) to 28 s (2,268 irreducible k-points) on 4 vCPUs (AMD EPYC), summing to 46 s.", "Together these used 26 vCPU-minutes."]}}